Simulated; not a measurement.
{"formula": "MnMo6Te6", "space_group": "C2/m", "property": "Bader charges", "method": {"name": "r²SCAN+rVV10, with Bader's analysis of the density", "program": "our DFT code", "known_error": "In our tests on over 100 crystals, our DFT code's and VASP's mean charges of an element differed by 0.01 e in the median, and by about 0.3 e at most, in perchlorates, where our DFT code's match a calculation with all the electrons."}, "notes": ["Sites are numbered by element in the order of the structure's list, and are given only where an element's atoms differ by 0.05 e or more.", "A Bader charge is not an oxidation state: in a salt it's usually smaller, and in an alloy it also counts how the atoms share the space.", "Our own script averages the atoms' charges, and gives any maximum of the density on a bond between two like atoms of a non-metal or metalloid to those atoms.", "Electrons between the atoms, as in an electride, count as an atom's unless the density has a maximum there.", "The values leave out spin–orbit coupling.", "The remaining notes are on the crystal's structure and ground state.", "r²SCAN+rVV10 can give a metal moments that are too large, or that the real one lacks, and can choose the wrong order."], "caution": "The crystal's structure or ground state is in some doubt; see the notes after the results.", "structure": {"cell": {"a": 17.84, "b": 4.551, "c": 9.327, "beta": 121.22}, "sites": [["Mn", "2a", 0, 0, 0], ["Mo", "4i", 0.1512, 0, 0.9283], ["Mo", "4i", 0.2874, 0, 0.8848], ["Mo", "4i", 0.3124, 0, 0.1888], ["Te", "4i", 0.1194, 0, 0.6003], ["Te", "4i", 0.1753, 0, 0.2586], ["Te", "4i", 0.4657, 0, 0.1725]], "relaxed_in": "r²SCAN+rVV10", "starting_structure": "a guess, made by putting other elements into another crystal's structure, and relaxing or resizing it with learned potentials"}, "values": {"mean_charges_e": {"Mn": 0.94, "Mo": 0.45, "Te": -0.61}, "charges_of_unlike_sites_e": {"Mo1": 0.4, "Mo2": 0.46, "Mo3": 0.49, "Te1": -0.53, "Te2": -0.62, "Te3": -0.67}, "mean_basin_volumes_Å3": {"Mn": 14.1, "Mo": 15.2, "Te": 36.4}}, "ground_state": {"method": "r²SCAN+rVV10", "program": "our DFT code", "energy_above_hull_meV_per_atom": 0, "magnetic_order": "ferromagnetic", "kind_of_order_is_decided_in_this_method": false}, "notes_on_the_results": {"notes": ["The remaining notes are on the crystal's structure and ground state.", "The magnetic order is undecided, since the lowest states are too close to rank with confidence."]}, "run_times": {"this_property": ["Our DFT code, r²SCAN+rVV10 single point with Bader charges (13 atoms, 288 k-points, spin-polarised): 72 s on 16 vCPUs (AMD EPYC)."]}}